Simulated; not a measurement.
{"reaction": "BCl3 + Al(N(CH3)2)3 → BCl2N(CH3)2 + Al(N(CH3)2)2Cl", "what": "Exchange of ligands in the gas: Cl on B changes places with N(CH3)2 on the Al of Al(N(CH3)2)3.", "about": "One reaction of two uncharged molecules in the gas. The first is a precursor for atomic layer or chemical vapour deposition, a fragment of one or the product of its earlier exchanges, and the other a co-reactant, etchant, by-product or radical that it may meet. Such reactions run where doses overlap, and are only analogues of those on a surface. The reaction was listed by rule, so the same pair may react faster in another way, and its molecules may never have been made. Each is taken as a monomer, though some, such as BH3 and many of Al's, dimerise. Formulas show which atoms are joined, and no multiple bonds.", "method": {"program": "PySCF 2.15.1, in Gaussian basis sets with density fitting. Elements beyond Kr have scalar-relativistic core potentials, and lighter ones no relativity.", "search": "The learned potential OrbMol-v2 searched each molecule's shapes, conformers and spins. It sought the path from random guesses with the bonds half made, and by drawing the free molecules together, and followed each saddle down on both sides. Isomers of one complex are taken to interconvert freely.", "structures": "The lowest few forms of each molecule and the lowest path's saddles were relaxed in ωB97X-D3(BJ), in def2-TZVP with def2-SVP on C and H. So were that path's intermediates, and the reactants' complex and the deepest one where the potential binds them by over 34 kJ/mol, in one whole spin. That functional also gave the harmonic vibrations (by finite differences), the dipoles, the Mayer bond orders and the Hirshfeld charges, whose free atoms are spherical, spin-restricted Hartree–Fock ones.", "energies": "Single points on those structures in def2-TZVPD, with no counterpoise correction. ωB97M-V is the main method, and each molecule has the spin that is lowest in it. Open shells are unrestricted, and so is a singlet saddle, pair's complex or molecule with a partly filled d shell, where ωB97X-D3(BJ) finds that lower. Those states were tested for stability only in that functional, from which the others start. The d⁰ molecules of Cr, Ru and Os were tested too, unless a doubt says otherwise, but are taken as open shells only where all four functionals prefer that by 8 kJ/mol or more, since exact exchange favours it. Other singlet molecules are restricted and untested. r²SCAN has no exact exchange, and usually puts barriers too low. Spin–orbit coupling is left out, but for the levels of free O, OH and halogen atoms, which are from separate first-order PBE0 runs in our DFT code.", "thermal_terms": "Ideal gases at 1 bar, of rigid rotors with unscaled harmonic vibrations, each in one conformer. The entropy of modes under about 100 cm⁻¹ is damped by Grimme's formula. All the methods share these terms.", "rates": "Transition-state theory from the free reactants over each saddle, with Eckart's tunnelling. That is in series with their meeting, as hard spheres 5 Å across, and with the products' parting, by detailed balance with such a meeting (or for a single product, with its falling apart at kT/h). They're forward rates, in the limit of high pressure, with any complex in a steady state. An error of 10 kJ/mol changes one eightfold at 300 °C. The shared entropies' error can be tenfold too, and isn't in the spread."}, "known_errors": ["Against measurements on small molecules, ωB97M-V missed three of our five marks. Its reaction enthalpies are off by 7 kJ/mol on average (8%) in 27 cases with no transition metal, which passed, and by 20 (24%) in 14 with one, which missed. Its 16 rates of abstraction are off threefold on average, which passed. Its 12 other rates are off twentyfold, and their changes between like cases by 106%, which missed. The worst are its only two of transition metals: Ti(NMe2)4 with NH3 is ten million times too slow, for no known reason, and Fe(CO)4 with H2, which changes spin, 20,000 times too fast. Its 20 activation energies are off by 7 kJ/mol (42%), which missed. In that order CCSD(T), which lacks that Ti case, is off by 6%, 16%, elevenfold, eightfold and 21%. Four more cases have no calculated rate. Nearly all the rates are of silanes and germanes, and none is of Mo, W, Ru, Rh or Ir, nor of an exchange between centres, a silylation, an addition to an oxo or a transfer of O.", "In 47 random cases with a rate, most of them small, a separate search from other random starts gave one over ten times higher in 1 (2%), by 300,000 times, and over ten times lower in 2.", "DFT refines only the potential's lowest saddle for a stage, unless that fails. "], "molecules": {"BCl3": {"spin": "singlet", "reacting_bonds": ["B–Cl 1.74 Å, order 1.33"], "charges_e": ["B +0.16"], "dipole_D": 0.0, "symmetry_number": 6}, "Al(N(CH3)2)3": {"spin": "singlet", "reacting_bonds": ["Al–N 1.78 Å, order 1.11"], "charges_e": ["Al +0.58"], "dipole_D": 0.0, "symmetry_number": 6}, "BCl2N(CH3)2": {"spin": "singlet", "reacting_bonds": ["B–N 1.39 Å, order 1.48"], "charges_e": ["B +0.16"], "dipole_D": 3.23, "symmetry_number": 2}, "Al(N(CH3)2)2Cl": {"spin": "singlet", "reacting_bonds": ["Al–Cl 2.10 Å, order 1.13"], "charges_e": ["Al +0.57"], "dipole_D": 2.26, "symmetry_number": 2}}, "reaction_enthalpy_at_298_K_kJ_mol": {"ωB97M-V": -148.7, "PW6B95-D3(BJ)": -148.7, "PBE0-D3(BJ)": -149.3, "r²SCAN-D4": -146.1, "range": "3.2 kJ/mol, 2% of their mean size", "signs": "agree"}, "of_which_zero_point_kJ_mol": 6.0, "reaction_entropy_at_298_K_J_mol_K": 19.7, "ωB97M-V_reaction_free_energy_at_1_bar_kJ_mol": {"100 °C": -156.1, "200 °C": -158.1, "300 °C": -160.1, "400 °C": -162.0}, "paths": [{"whole_spin": "singlet", "tries": 104, "path": "The lowest found. A lower one may exist.", "stages": [{"no_barrier": "On the potential the free reactants can fall together into an intermediate with both the old and the new bonds with no barrier. ωB97X-D3(BJ) single points at 23 places on that approach, from +3 to -199 kJ/mol over those molecules in their lowest spins, show none over 4 kJ/mol, though one between two of them wouldn't show, and that functional and basis tend to bind more than ωB97M-V does."}, {"saddle_between": "an intermediate with both the old and the new bonds and the products' complex, by descents on the potential, whose saddle is like this one", "imaginary_mode_cm-1": "205i", "enthalpy_over_the_free_reactants_at_298_K_kJ_mol": {"ωB97M-V": -176.6, "PW6B95-D3(BJ)": -171.6, "PBE0-D3(BJ)": -173.4, "r²SCAN-D4": -167.7, "range": "8.9 kJ/mol, 5% of their mean size", "signs": "agree"}, "of_which_zero_point_kJ_mol": 9.2, "entropy_at_298_K_J_mol_K": -193.9, "parting": ["B–Cl 2.31 Å, order 0.45", "Al–N 2.04 Å, order 0.54"], "forming": ["B–N 1.52 Å, order 0.98", "Al–Cl 2.21 Å, order 0.81"], "charge_on_the_first_reactants_atoms_e": -0.12, "structure_Å": "Cl 0.00 0.00 0.00; B 1.44 -0.99 0.30; Cl 2.42 -1.39 -1.13; Cl 2.80 0.45 1.48; Al 1.74 -0.75 3.00; C 2.41 -3.04 1.39; H 2.23 -3.73 0.55; H 3.39 -2.57 1.25; H 2.41 -3.59 2.34; N 1.36 -2.00 1.44; C 0.03 -2.65 1.58; H -0.74 -1.89 1.72; H -0.20 -3.25 0.69; H 0.06 -3.30 2.46; C -0.77 -0.76 4.33; H -0.43 -1.79 4.53; H -1.75 -0.83 3.82; H -0.96 -0.29 5.32; N 0.20 -0.03 3.55; C -0.23 1.32 3.26; H -0.39 1.90 4.19; H 0.52 1.85 2.66; H -1.18 1.33 2.69; C 4.21 -1.90 3.92; H 4.91 -1.40 4.62; H 4.52 -1.61 2.90; H 4.38 -2.99 4.02; N 2.85 -1.51 4.18; C 2.49 -1.68 5.58; H 1.49 -1.28 5.78; H 3.19 -1.14 6.24; H 2.51 -2.75 5.89"}], "lowest_complexes_found": [{"what": "the products' complex", "enthalpy_over_the_free_reactants_at_298_K_kJ_mol": {"ωB97M-V": -308.8, "PW6B95-D3(BJ)": -299.2, "PBE0-D3(BJ)": -304.8, "r²SCAN-D4": -292.4, "range": "16.4 kJ/mol, 5% of their mean size", "signs": "agree"}, "entropy_at_298_K_J_mol_K": -215.9, "parting": ["B–Cl 4.12 Å, order 0.00", "Al–N 1.95 Å, order 0.65"], "forming": ["B–N 1.61 Å, order 0.84", "Al–Cl 2.13 Å, order 1.17"], "other_bonds_between_the_two": ["B–N 1.61 Å, order 0.84"], "charge_on_the_first_reactants_atoms_e": -0.37}, {"what": "an intermediate with both the old and the new bonds", "enthalpy_over_the_free_reactants_at_298_K_kJ_mol": {"ωB97M-V": -172.8, "PW6B95-D3(BJ)": -167.2, "PBE0-D3(BJ)": -172.1, "r²SCAN-D4": -162.7, "range": "10.1 kJ/mol, 6% of their mean size", "signs": "agree"}, "entropy_at_298_K_J_mol_K": -184.7, "parting": ["B–Cl 2.02 Å, order 0.74", "Al–N 1.99 Å, order 0.65"], "forming": ["B–N 1.56 Å, order 0.91", "Al–Cl 2.30 Å, order 0.64"], "charge_on_the_first_reactants_atoms_e": -0.14}]}], "rates": {"°C": [100, 200, 300, 400], "log10_rate_constant_cm3_per_molecule_and_s": {"ωB97M-V": [-9.6, -9.5, -9.5, -9.4], "PW6B95-D3(BJ)": [-9.6, -9.5, -9.5, -9.4], "PBE0-D3(BJ)": [-9.6, -9.5, -9.5, -9.4], "r²SCAN-D4": [-9.6, -9.5, -9.5, -9.4], "range": [0.0, 0.0, 0.0, 0.0]}, "ωB97M-V_log10_chance_per_collision": [0.0, 0.0, 0.0, 0.0], "ωB97M-V_limited_at_300_°C_by": "the reactants' meeting, so this is only a ceiling, and the need to line up can make the real rate far lower", "ωB97M-V_tunnelling_factor_at_the_highest_saddle": [1.0, 1.0, 1.0, 1.0]}, "doubts": ["Some of these results are doubtful; see the notes after them."], "notes_on_the_results": {"doubts": ["Its highest saddle lies below the free reactants in electronic energy, where transition-state theory overstates the rate.", "At 100 °C and 1 bar a complex's free energy in ωB97M-V is 72 kJ/mol under both the free reactants' and the products'. So once collisions have cooled it the pair can be held there, and the products may come far more slowly than this rate, which counts only free reactants."]}, "run_times": ["search over shapes, conformers and spins, with the learned potential OrbMol-v2, 3 runs (4 to 20 atoms): 11 to 57 s each on 4 vCPUs (AMD EPYC).", "ωB97X-D3(BJ) relaxations and vibrations, and single points in four functionals, in PySCF (4 atoms): 66 s on 4 vCPUs (AMD EPYC).", "search over shapes, conformers and spins, with the learned potential OrbMol-v2 (28 atoms): 123 s on 16 vCPUs (AMD EPYC).", "ωB97X-D3(BJ) relaxations and vibrations, and single points in four functionals, in PySCF (28 atoms): 1,302 s on 16 vCPUs (AMD EPYC).", "ωB97X-D3(BJ) relaxations and vibrations, and single points in four functionals, in PySCF, 2 runs (12 to 20 atoms): 268 to 1,005 s each on 8 vCPUs (AMD EPYC).", "search for a reaction's path, with the learned potential OrbMol-v2 (32 atoms): 1,834 s on 16 vCPUs (AMD EPYC).", "ωB97X-D3(BJ) single points along a path, in PySCF (32 atoms): 1,004 s on 32 vCPUs (AMD EPYC).", "ωB97X-D3(BJ) saddle search and vibrations, and single points in four functionals, in PySCF (32 atoms): 2,431 s on 32 vCPUs (AMD EPYC).", "ωB97X-D3(BJ) relaxation of a complex, its vibrations, and single points in four functionals, in PySCF, 2 runs (32 atoms): 2,917 to 3,659 s each on 32 vCPUs (AMD EPYC)."]}